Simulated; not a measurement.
{"title": "Electromigration barriers: the Si vacancy in Mo3Si", "crystal": {"formula": "Mo3Si", "structure": "A15", "space group": "Pm-3n (223)", "r²SCAN conventional cell's edges in Å, and its angles": [4.884, 4.884, 4.884, 90.0, 90.0, 90.0]}, "method": "Plane-wave PAW DFT in our DFT code, in a periodic cell of 128 sites, at the perfect crystal's lattice at 0 K, with no spin–orbit coupling or zero-point energy. The learned potential PET-MAD proposed the starting structures, and gives none of the values. Structures and vibrations are r²SCAN's, without spin, with 0.25 eV of Gaussian smearing and k-points about 0.23 Å⁻¹ apart. Energies are single points on an interpolated mesh that is three times as fine, extrapolated from 0.15 eV of smearing to none, each with a search for lower electronic and magnetic states at 0.32 Å⁻¹. PBEsol and RPBE take those structures, scaled to their own volumes of the crystal. The smooth cutoff's middle is 450 eV in r²SCAN and 360 eV in the others. Each energy is corrected to zero pressure, by r²SCAN's stress and bulk modulus.", "lab_check": "This method missed its lab check. The main method differed from the measured values of 12 energies of vacancies' formation and migration by 12% on average; 5 elements' activation energies of self-diffusion by 3% on average; 5 elements' diffusion coefficients at high temperatures by a factor of 6.9 on average (all too low); 7 tracers' activation energies in compounds by 27% on average (5 too high); and 4 tracers' diffusion coefficients in compounds by a factor of 110 on average (all too low). Those are in Al, Co, Cu, Mo, MoSi2, Ni2Si, Ni3Al, NiAl, TiAl and W, and we found no firm value for Ru, Rh or Ir. Only the compounds' tracers were outside our limits. Compounds were taken as exactly stoichiometric, though a slight excess of one element can move their energies by more than these misses.", "our_tests": "In r²SCAN, in five or six crystals of high symmetry, cells of over twice the size moved 24 single defects' formation energies by 2% on average (0.13 eV at most), and 10 vacancies' barriers by 2% (0.08 eV). One of those cells' 9 searches for an interstitial missed its lowest form, by 0.2 eV. Denser k-points moved such energies by under 1% on average, and prefactors by up to threefold. A second search, on another potential, repeated 20 of 20 defects' barriers, and VASP's single points differed on 13 by under 1% on average (0.04 eV at most). A search can still miss a lower form or route. ", "about": "As this defect travels it carries 1 Si atom the other way. A migration barrier is the highest saddle of the lowest route found on which the defect advances without end, over the lowest form that has the same atoms, which needn't lie on that route. How much it carries depends on its number too, so the activation energy adds its formation energy, with atoms taken from or given to the bulk. That is an effective energy at 300 °C, with the chemical potentials that the bulk's single defects set at the exact composition. Rates are from classical harmonic transition-state theory, with the forms in equilibrium with each other, and are poor for barriers under about 0.15 eV. All methods use r²SCAN's vibrations of all the free atoms, in which any mode under 1.0 THz counts as that, but for a saddle's unstable one. Diffusion is that of a walk on the listed hops. A hop with no prefactor of its own takes that of r²SCAN's limiting one, and a form with no vibrations of its own takes the entropy of r²SCAN's lowest. The walk's count of parallel paths can be threefold off. The temperatures stand for a working chip, an accelerated test and the hottest step in making its wiring, at zero pressure. The current's force isn't calculated here. Lengths are in Å, volumes in Å³, charges in e and moments in μB. Bader charges are rough, and are left out where the program found their basins unstable.", "search": {"about": "The potential tried hops of near atoms of either element into an empty site, and of two in a chain where one alone fell back. The defect had to stay within about 5 Å across, with at most three further misplaced atoms or empty sites. It sought no saddle over 7 eV. r²SCAN screened the likely hops by single points, and refined the lowest routes by climbing-image elastic bands.", "on the potential": {"forms": 15, "elastic bands": 70}, "in r²SCAN": {"single points": 24, "relaxations": 4, "elastic bands": 6}}, "effective formation energy of its lowest form, eV": {"r²SCAN": 3.02, "PBEsol": 3.02, "RPBE": 2.82, "spread": "0.21 eV, or 7% of their mean size"}, "supercell": [[9.7678, 9.7678, 0.0], [9.7678, 0.0, 9.7678], [9.7678, 0.0, -9.7678]], "perfect crystal, in r²SCAN": {"Si": {"mean Bader charge": -0.62, "mean Bader volume": 14.5}, "Mo": {"mean Bader charge": 0.21, "mean Bader volume": 14.6}}, "forms, with energies over each method's lowest": [{"form": 1, "energy, eV": {"r²SCAN": 0.0, "PBEsol": 0.0, "RPBE": 0.0}, "in r²SCAN": {"parts": [{"part": "Si vacancy", "neighbours": {"Mo": "12 at 2.70"}, "neighbours in the perfect cell": {"Mo": "12 at 2.73"}, "neighbours' mean Bader charges": {"Mo": 0.15}}], "structure": {"elements, in order": "Si31Mo96", "positions": [[0.0025, 0.0025, 0.0024], [7.3259, 2.4419, -2.442], [4.8858, -0.0019, -4.8822], [7.3044, 2.4419, 2.4419], [4.8815, 0.0025, 0.0024], [17.0938, 2.4419, -2.442], [4.8816, 0.0023, 4.8814], [17.0937, 7.3259, -7.326], [4.8814, 4.8815, 0.0025], [12.2099, 2.4419, -2.4634], [9.7704, 0.0024, -4.8865], [12.2098, 2.4419, 2.4419], [9.7661, -0.0017, -0.0019], [12.2098, 2.4419, 7.3474], [9.7661, -0.0019, 4.8856], [12.2099, 7.3258, -2.442], [9.7702, 4.8814, -4.8864], [12.2098, 7.3473, 2.4419], [9.766, 4.8858, -0.0019], [21.9777, 7.3259, -2.4421], [9.766, 4.8856, 4.8857], [17.1152, 2.442, 2.4419], [14.6536, -0.0018, -0.0018], [17.0937, 7.3259, -2.4421], [14.6493, 4.8814, -4.8864], [17.0938, 7.3259, 2.4419], [14.6535, 4.8857, -0.0018], [17.0938, 7.3259, 7.3258], [14.6535, 4.8856, 4.8857], [21.9777, 7.3045, 2.4419], [19.5381, 4.8816, 0.0024], [19.5618, 2.4421, 1.2333], [9.7942, 2.442, -6.1175], [21.9776, 3.6507, 0.0264], [2.4419, 1.2338, 0.0264], [3.6507, 0.0261, 2.4419], [11.0016, 0.0263, -7.326], [14.6493, 2.4419, 6.11], [4.8833, 2.442, -1.2091], [17.0939, 3.6615, 4.8833], [7.3262, 1.2223, -4.8845], [8.5467, 0.0008, -2.4418], [6.1052, 0.0008, -2.4423], [4.8576, 2.4419, 1.2336], [14.6254, 2.4419, -6.1173], [7.3257, 3.6616, 0.0005], [7.3258, 1.2224, 0.0005], [8.5423, 0.0025, 2.4418], [6.0935, 0.0006, 2.4419], [14.6513, 2.4419, -3.6746], [14.6493, 2.442, -1.2257], [17.0935, 3.6615, -4.8846], [7.3258, 1.2223, 4.8833], [8.5467, 0.0008, 7.3255], [15.8731, 0.0008, -2.4417], [24.4191, 7.3258, 1.2222], [14.6513, 7.3257, -6.1064], [26.8613, 8.5467, 0.0008], [7.3261, 6.1052, 0.0008], [8.5417, 4.8814, 2.4419], [15.8608, 4.8832, -7.3259], [9.7685, 2.4419, -3.675], [9.7704, 2.442, -1.2262], [12.2098, 3.6503, -4.91], [12.21, 1.2332, -4.91], [13.4295, 0.0005, -2.4422], [10.9902, 0.0005, -2.4422], [9.7673, 2.442, 1.2196], [9.7673, 2.4419, 3.6637], [12.2098, 3.6641, -0.0005], [12.2099, 1.2201, -0.0005], [13.4321, -0.0005, 2.4419], [10.9881, -0.0005, 2.4419], [9.7704, 2.4419, 6.1095], [19.5363, 2.442, -1.2094], [12.2098, 3.6636, 4.8845], [12.2099, 1.2196, 4.8844], [3.6616, 0.0005, -2.4419], [10.9903, 0.0005, 7.3259], [19.5366, 7.3261, 6.1051], [9.7687, 7.3256, -1.2212], [21.9778, 8.5417, 4.8813], [12.2098, 6.0928, -4.8846], [13.4295, 4.8833, -2.4421], [10.9902, 4.8833, -2.4422], [9.7684, 7.3261, 1.2223], [19.5362, 7.326, -6.1063], [12.2098, 8.5588, 0.0006], [12.2098, 6.11, 0.0025], [13.4315, 4.8844, 2.442], [10.9875, 4.8844, 2.4419], [19.5365, 7.3256, -3.6628], [19.5365, 7.3262, -1.2213], [21.9777, 8.5584, -4.8846], [12.2098, 6.1094, 4.8814], [13.4294, 4.8833, 7.3261], [20.7581, 4.8833, -2.4419], [14.6523, 2.442, 1.2201], [14.6523, 2.4419, 3.6642], [17.0938, 3.6616, 0.0005], [17.0939, 1.2224, 0.0005], [8.5588, 0.0006, -7.326], [15.8779, 0.0025, 2.4419], [14.651, 7.3261, -3.6629], [14.6509, 7.3256, -1.2213], [17.0935, 8.5466, -4.8848], [17.094, 6.1051, -4.8848], [18.3145, 4.8831, -2.4423], [15.873, 4.883, -2.4417], [14.6512, 7.326, 1.2222], [14.6512, 7.3259, 3.6615], [17.0941, 8.5467, 0.0007], [17.0934, 6.1052, 0.0008], [18.3263, 4.8833, 2.442], [15.8774, 4.8814, 2.442], [14.651, 7.3255, 6.105], [24.4188, 7.3262, -1.2213], [17.0941, 8.5466, 4.883], [17.0934, 6.1051, 4.8831], [8.5467, 4.8831, -2.4417], [15.873, 4.883, 7.3256], [19.5363, 7.3258, 1.2222], [19.5363, 7.3257, 3.6615], [21.9777, 8.5422, 0.0024], [21.9776, 6.0934, 0.0005], [13.4181, 4.8577, -7.3258], [20.769, 4.8578, 2.4419]]}}}, {"form": 2, "energy, eV": {"r²SCAN": 0.85, "PBEsol": 0.88, "RPBE": 0.69}, "in r²SCAN": {"parts": ["Mo vacancy", "Mo on Si's site"], "the parts' distances from each other, from an antisite's lattice site": [2.73]}}, {"form": 3, "energy, eV": {"r²SCAN": 2.48, "PBEsol": 2.38, "RPBE": 2.15}, "in r²SCAN": {"parts": ["Si vacancy", "Si on Mo's site", "Mo on Si's site"], "the parts' distances from each other, from an antisite's lattice site": [2.73, 4.23, 2.73], "other atoms far off any site, with that distance": [["Si", 0.89]]}}, {"form": 4, "energy, eV": {"r²SCAN": 3.14, "PBEsol": 3.08, "RPBE": 2.76}, "in r²SCAN": {"parts": ["Mo vacancy", "Si on Mo's site", "Mo on Si's site", "Mo on Si's site"], "the parts' distances from each other, from an antisite's lattice site": [2.99, 2.73, 2.73, 2.73, 2.73, 4.23]}}], "hops, with energies likewise": [{"hop": 1, "from form": 3, "to form": 2, "moves": ["Si goes 1.86 Å, from off the sites to Si's site"], "saddle, eV": {"r²SCAN": 2.49, "PBEsol": 2.41, "RPBE": 2.16}}, {"hop": 2, "from form": 1, "to form": 2, "moves": ["Mo goes 2.57 Å along about ⟨201⟩, from Mo's site to Si's site"], "saddle, eV": {"r²SCAN": 2.65, "PBEsol": 2.58, "RPBE": 2.4}}, {"hop": 3, "from form": 4, "to form": 4, "moves": ["Si goes 3.25 Å along about ⟨-211⟩, from Mo's site to Mo's site"], "saddle, eV": {"r²SCAN": 4.09, "PBEsol": 4.05, "RPBE": 3.57}}, {"hop": 4, "from form": 3, "to form": 4, "moves": ["Mo goes 2.58 Å along about ⟨102⟩, from Mo's site to Si's site", "Si goes 1.0 Å, from off the sites to Mo's site"], "saddle, eV": {"r²SCAN": 4.62, "PBEsol": 4.47, "RPBE": 4.15}, "r²SCAN Vineyard prefactor from form 1, THz": 1700.0}, {"hop": 5, "from form": 3, "to form": 4, "moves": ["Mo goes 2.5 Å along about ⟨210⟩, from Mo's site to Si's site", "Si goes 1.03 Å, from off the sites to Mo's site"], "saddle, eV": {"r²SCAN": 4.62, "PBEsol": 4.49, "RPBE": 4.17}, "r²SCAN Vineyard prefactor from form 1, THz": 1600.0}], "directions": {"in any direction": {"the hops in one period of r²SCAN's route, each in some orientation and sense": [4, 3, 4, 1, 1, 4, 3, 4, 1, 1], "limiting hop": {"r²SCAN": 4, "PBEsol": 4, "RPBE": 4}, "migration barrier, eV": {"r²SCAN": 4.62, "PBEsol": 4.47, "RPBE": 4.15, "spread": "0.46 eV, or 11% of their mean size"}, "form 1 isn't on this route, whose barrier from its own lowest form is, in eV": {"r²SCAN": 3.76, "PBEsol": 3.59, "RPBE": 3.46}, "activation energy, with its formation, eV": {"r²SCAN": 7.64, "PBEsol": 7.48, "RPBE": 6.97, "spread": "0.67 eV, or 9% of their mean size"}, "r²SCAN migration volume": 5.3, "rates": {"r²SCAN unstable mode, i THz": 4.3, "r²SCAN Vineyard prefactor from form 1, in the fixed cell, THz": 1700.0, "doubt": "This prefactor is over a hundred times our hops' median. Higher saddles tend to have larger ones, as they soften more of the vibrations. We haven't tested whether the harmonic approximation holds there, so these rates may be far off.", "prefactor with thermal expansion, as used, THz": 12000.0, "log10 of the passages over one such saddle each way, per second, over the number of defects in the lowest form": {"100 °C": {"r²SCAN": -46.3, "PBEsol": -44.3, "RPBE": -40.0, "spread": 6.3}, "300 °C": {"r²SCAN": -24.5, "PBEsol": -23.2, "RPBE": -20.4, "spread": 4.1}, "400 °C": {"r²SCAN": -18.5, "PBEsol": -17.4, "RPBE": -15.0, "spread": 3.5}}}, "log10 of the defect's own diffusion coefficient at 300 °C, in cm²/s": {"r²SCAN": -38.7, "PBEsol": -37.5, "RPBE": -34.7}, "limiting saddle, in r²SCAN": {"moving atoms": [{"element": "Mo", "off the straight line": 0.3, "neighbours": {"Mo": "1 at 2.42, 1 at 2.57, 1 at 2.70, 1 at 2.74, 1 at 2.76, 1 at 2.86, 1 at 3.18", "Si": "1 at 2.69, 1 at 3.14"}, "Bader charge": 0.27, "Bader volume": 16.7}, {"element": "Si", "off the straight line": 0.1, "neighbours": {"Mo": "1 at 2.40, 1 at 2.43, 1 at 2.69, 2 at 2.72, 1 at 2.78, 1 at 2.82, 1 at 2.97, 1 at 3.01", "Si": "1 at 2.54, 1 at 2.72"}, "Bader charge": -0.34, "Bader volume": 14.0}], "structure": {"elements, in order": "Si31Mo96", "positions": [[-0.075, 2.7163, 1.212], [7.3405, 2.4404, -2.4472], [4.8829, -0.0094, -4.8952], [7.316, 2.4251, 2.4497], [4.8992, -0.0219, -0.0013], [17.1183, 2.4311, -2.4159], [4.8664, -0.0095, 4.8748], [17.0868, 7.3027, -7.3153], [4.8878, 4.8804, -0.0119], [12.214, 2.4355, -2.4357], [9.7921, -0.0079, -4.9033], [12.2002, 2.4349, 2.4415], [9.7608, 0.0041, 0.0047], [12.2135, 2.4531, 7.2836], [9.7575, -0.0016, 4.8995], [12.2156, 7.3069, -2.4733], [9.7591, 4.8566, -4.9023], [12.1502, 7.3812, 2.4196], [9.7684, 4.8888, -0.0102], [21.9795, 7.3235, -2.4481], [9.7702, 4.8848, 4.8776], [17.0599, 2.4195, 2.457], [14.6892, -0.0058, 0.0094], [17.0989, 7.3102, -2.4347], [14.6529, 4.866, -4.8826], [17.0725, 7.3299, 2.4426], [14.6608, 4.8666, 0.0018], [17.0967, 7.3229, 7.329], [14.6444, 4.8858, 4.874], [21.9758, 7.3262, 2.438], [19.5474, 4.9181, -0.0493], [21.8849, 2.3684, 2.3936], [9.7058, 2.4017, -6.1466], [21.9772, 3.6772, -0.0378], [2.5732, 1.2078, -0.1661], [3.4949, -0.0039, 2.4018], [10.6591, 0.2241, -8.2636], [14.6499, 2.4423, 6.095], [4.9085, 2.4532, -1.2349], [17.08, 3.6618, 4.8767], [7.311, 1.2082, -4.8555], [8.5523, -0.0036, -2.448], [6.1101, -0.0099, -2.4397], [4.8996, 2.4373, 1.206], [14.6616, 2.4312, -6.1008], [7.336, 3.6637, -0.0046], [7.3207, 1.2191, -0.0044], [8.5067, -0.0024, 2.4436], [6.0236, -0.0024, 2.448], [14.6503, 2.4281, -3.6654], [14.668, 2.4274, -1.2163], [17.1049, 3.6519, -4.8721], [7.3247, 1.2114, 4.9001], [8.5661, -0.0135, 7.367], [15.8936, -0.0029, -2.4304], [24.4226, 7.3235, 1.219], [14.6526, 7.322, -6.1052], [26.8938, 8.5345, 0.0172], [7.323, 6.1027, -0.0043], [8.5474, 4.8647, 2.4433], [15.8676, 4.8683, -7.3239], [9.7723, 2.4259, -3.6817], [9.7743, 2.436, -1.2204], [12.2035, 3.6662, -4.8648], [12.2189, 1.2084, -4.8508], [13.4446, -0.0093, -2.4258], [10.9985, -0.0081, -2.4288], [9.7601, 2.4379, 1.2256], [9.7611, 2.4307, 3.6738], [12.2112, 3.6495, 0.001], [12.2155, 1.215, 0.0018], [13.4104, -0.0029, 2.437], [10.9644, -0.0061, 2.4416], [9.7709, 2.4322, 6.1372], [19.5839, 2.3833, -1.1614], [12.2037, 3.6613, 4.8717], [12.2016, 1.2104, 4.8787], [3.6732, -0.02, -2.4989], [10.9873, -0.0145, 7.3221], [19.5328, 7.314, 6.1096], [9.7787, 7.3514, -1.2236], [21.9692, 8.5374, 4.8642], [12.205, 6.0906, -4.8962], [13.4364, 4.8732, -2.4371], [10.988, 4.8774, -2.4452], [9.7443, 7.3011, 1.1997], [19.5258, 7.3457, -6.1265], [12.2638, 8.5116, -0.0834], [12.2107, 6.0861, -0.0041], [13.4192, 4.8843, 2.437], [10.9806, 4.8815, 2.4383], [19.5381, 7.3221, -3.6641], [19.5348, 7.3328, -1.2251], [21.9763, 8.5438, -4.8868], [12.2054, 6.0989, 4.868], [13.4413, 4.8898, 7.3126], [20.7608, 4.8857, -2.4549], [14.6576, 2.4285, 1.2162], [14.641, 2.4354, 3.6637], [17.124, 3.6425, 0.0253], [17.1585, 1.1847, 0.0224], [8.4926, -0.0462, -7.2151], [15.8535, -0.0139, 2.462], [14.6556, 7.3063, -3.6681], [14.6644, 7.3016, -1.2276], [17.0876, 8.5246, -4.8493], [17.0935, 6.0884, -4.876], [18.3188, 4.8661, -2.4364], [15.8761, 4.868, -2.436], [14.6419, 7.3124, 1.2159], [14.6308, 7.3224, 3.661], [17.0911, 8.542, -0.0013], [17.0913, 6.1032, 0.0048], [18.3086, 4.8659, 2.4256], [15.855, 4.8817, 2.4363], [14.6503, 7.3246, 6.1031], [24.4204, 7.3277, -1.221], [17.0832, 8.5438, 4.8861], [17.0897, 6.1042, 4.8753], [8.5529, 4.8747, -2.4504], [15.8812, 4.8853, 7.3147], [19.5245, 7.3328, 1.227], [19.5209, 7.329, 3.6665], [21.9753, 8.549, 0.003], [21.9809, 6.114, 0.0004], [13.4421, 4.9019, -7.3358], [20.7573, 4.9028, 2.4298]]}}}}, "for reference, copper's vacancy, calculated alike": {"migration barrier, eV": {"r²SCAN": 0.81, "PBEsol": 0.82, "RPBE": 0.69}, "activation energy, with its formation, eV": {"r²SCAN": 1.96, "PBEsol": 2.07, "RPBE": 1.68}}, "run_times": ["r²SCAN relaxation of the crystal, and its stresses in each functional, in our DFT code (8 atoms): 29 s on 16 vCPUs (AMD EPYC).", "r²SCAN relaxation in our DFT code, 4 runs (127 to 128 atoms): 15 to 136 s each on 16 vCPUs (AMD EPYC).", "r²SCAN single point, with a search for lower electronic states, in our DFT code, 10 runs (127 to 128 atoms): 24 to 37 s each on one H200.", "PBEsol single point, with a search for lower electronic states, in our DFT code, 10 runs (127 to 128 atoms): 14 to 22 s each on one H200.", "RPBE single point, with a search for lower electronic states, in our DFT code, 10 runs (127 to 128 atoms): 16 to 28 s each on one H200.", "r²SCAN vibrations in our DFT code, 5 runs (127 to 128 atoms): 13 to 1,412 s each on one H200.", "search for forms and paths on a learned potential (127 atoms): 813 s on 16 vCPUs (AMD EPYC).", "r²SCAN single points on proposed structures in our DFT code, 4 runs (127 atoms): 369 to 537 s each on 16 vCPUs (AMD EPYC).", "r²SCAN climbing-image elastic band in our DFT code, 3 runs (127 atoms): 1,041 to 1,186 s each on 16 vCPUs (AMD EPYC).", "r²SCAN relaxation in our DFT code (127 atoms): 9 s on one H100.", "r²SCAN climbing-image elastic band in our DFT code, 3 runs (127 atoms): 27 to 43 s each on one H200."]}